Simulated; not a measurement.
{"property": "segregation of a dopant, solute or vacancy to a planar fault", "host": "W", "host_structure": "bcc", "fault": "top of the slip by 1/2[1 -1 1] on (1 1 0)", "guest": "Si on a site of W", "series": ["Guests on sites of W at the top of the slip by 1/2[1 -1 1] on (1 1 0) in bcc W"], "definition": "A segregation energy is that of the cell with the guest at a site, less that with it at the reference, 10.2 Å from the fault's middle. A negative one means that the fault binds the guest. The crystal has slipped by 0.50 of the vector, where its energy is highest, so a negative one lowers the barrier to slip.", "method": "r²SCAN, with plane waves and PAW, in a fixed periodic cell of 120 sites, in which the faults lie 23 Å apart and the guest 9.0 Å from its images. The learned potential PET-MAD, which knows no charge, relaxed 15 starts, with the guest or its neighbours pushed off each site. r²SCAN relaxed every atom, from each ideal site, keeping each start's symmetry, with each atomic plane's centre held sideways. The plane waves faded out smoothly about a cutoff of 330 eV, with Gaussian smearing of 0.2 eV, and energies are taken to zero width. It was relaxed on 4×3×1 k-points, and its energy is on 7×6×2 (generalised). The DFT code's search for lower electronic states ran on each final structure, on the coarser mesh, and included magnetic ones. PBEsol and RPBE repeated the main sites as single points on r²SCAN's structures, at 330 and 330 eV. The structures were scaled by 0.995 for PBEsol and 1.009 for RPBE, which brings the pure host to that functional's own volume. There is no spin–orbit coupling, and no vibration or temperature. Neighbours are listed out to 3.35 Å, or to 1.22 times the nearest one's distance if that is more.", "known_errors": "These segregation energies haven't been checked against measurements. Wider or longer cells, or denser k-meshes, moved the energies of ten substitutional solutes in nonmagnetic elemental metals by 0.005 eV (5%) on average, and at most by 0.02. Larger cells weren't tried in compounds. A search with three times the starts and no symmetry changed one of 13 cases drawn at random, none of them an interstitial, by over 0.01 eV. That was Ni in TiN, by 0.06, which can leave its site in several directions. A metal's expansion is an estimate, corrected by the finer mesh's stress and a guessed stiffness, and can differ by 0.05 Å from its relaxed structure's.", "segregation_energy_on_the_site_nearest_the_fault's_middle_eV": {"r2SCAN": -0.873, "PBEsol": -0.801, "RPBE": -0.807}, "agreement": "The methods agree on the sign. They span 0.072, or 9% of their mean size.", "sites": [{"height_ang": -1.22, "segregation_energy_eV": {"r2SCAN": -0.873, "PBEsol": -0.801, "RPBE": -0.807}, "r2SCAN": {"without_the_guest": {"neighbours_ang": "6 W at 2.744, 2 W at 2.796, 4 W at 3.169", "bader_charge_e": 0.0}, "neighbours_ang": "1 W at 2.673, 1 W at 2.678, 1 W at 2.720, 1 W at 2.725, 2 W at 2.757, 2 W at 2.762, 2 W at 3.092, 1 W at 3.141, 1 W at 3.150", "move_off_the_site_ang": 0.08, "bader_charge_e": -0.44, "segregation_on_the_coarser_mesh_eV": -0.921}}, {"height_ang": -3.46, "segregation_energy_eV": {"r2SCAN": 0.073, "PBEsol": 0.086, "RPBE": 0.075}, "r2SCAN": {"without_the_guest": {"neighbours_ang": "2 W at 2.738, 6 W at 2.744, 2 W at 3.164, 4 W at 3.169", "bader_charge_e": 0.0}, "neighbours_ang": "2 W at 2.734, 3 W at 2.751, 3 W at 2.758, 2 W at 3.125, 1 W at 3.129, 1 W at 3.135, 1 W at 3.149, 1 W at 3.156", "move_off_the_site_ang": 0.01, "bader_charge_e": -0.41, "segregation_on_the_coarser_mesh_eV": 0.07}}, {"height_ang": -5.69, "segregation_energy_eV": {"r2SCAN": 0.028}, "r2SCAN": {"without_the_guest": {"neighbours_ang": "2 W at 2.738, 6 W at 2.744, 4 W at 3.166, 2 W at 3.169", "bader_charge_e": 0.0}, "neighbours_ang": "2 W at 2.740, 2 W at 2.748, 4 W at 2.754, 2 W at 3.128, 2 W at 3.138, 1 W at 3.147, 1 W at 3.154", "move_off_the_site_ang": 0.0, "bader_charge_e": -0.39, "segregation_on_the_coarser_mesh_eV": 0.022}}, {"height_ang": -7.93, "segregation_energy_eV": {"r2SCAN": 0.015}, "r2SCAN": {"without_the_guest": {"neighbours_ang": "8 W at 2.745, 6 W at 3.169", "bader_charge_e": 0.0}, "neighbours_ang": "2 W at 2.744, 2 W at 2.750, 4 W at 2.755, 2 W at 3.133, 2 W at 3.141, 1 W at 3.146, 1 W at 3.153", "move_off_the_site_ang": 0.01, "bader_charge_e": -0.4, "segregation_on_the_coarser_mesh_eV": 0.009}}, {"height_ang": -10.18, "role": "the reference", "stands_at_eV": 0.0, "r2SCAN": {"without_the_guest": {"neighbours_ang": "8 W at 2.744, 6 W at 3.169", "bader_charge_e": 0.0}, "neighbours_ang": "1 W at 2.743, 3 W at 2.749, 4 W at 2.755, 2 W at 3.132, 3 W at 3.143, 1 W at 3.154", "move_off_the_site_ang": 0.01, "bader_charge_e": -0.4}}], "change_in_the_fault's_energy_for_each_percent_of_those_sites_mJ_per_m2": {"about": "It's an estimate for dilute guests spread at random, with no segregation. One part sums the energies on the 6 atomic planes of W nearest the fault, and is uncertain by about 2.0, from the reference alone. The other is from the clean fault's energies in the DFT code under biaxial strains of ±2%, as each per cent changes the lattice by −0.069%, taken as alike along all axes.", "r2SCAN": -36.1, "its_parts": {"from_the_sites": -34.8, "from_the_lattice": -1.3}}, "relaxation_volume_at_the_reference_from_the_cell's_pressure_r2SCAN_ang3": -3.3, "clean_fault_r2SCAN": {"energy_mJ_per_m2": 1942, "expansion_along_the_normal_ang": 0.18, "volume_for_each_site_ang3": 16.04}, "perfect_crystal_r2SCAN": {"space_group": "Im-3m (229)", "unstrained_cell_to_which_the_indices_refer": {"a_ang": 3.169, "b_ang": 3.169, "c_ang": 3.169, "alpha": 90.0, "beta": 90.0, "gamma": 90.0}, "bulk_modulus_at_fixed_shape_and_sites_GPa": 319}, "structures_r2SCAN": {"about": "The atoms are those nearest the guest, in Å from it, with z along the fault's normal.", "cell_ang": [[7.318, -5.175, 0.0], [1.83, 10.35, 0.0], [0.457, -1.294, 22.59]], "at_a_height_of_-1.22_ang": ["Si 0.000 0.000 0.000", "W 0.907 1.295 -2.155", "W -0.914 -1.302 -2.154", "W 2.719 -0.014 0.078", "W -2.724 0.004 0.077", "W -0.920 2.597 0.080", "W 1.344 -0.034 2.408", "W 0.913 -2.605 0.080", "W -1.354 0.027 2.408", "W 1.811 -1.288 -2.148", "W -1.818 1.282 -2.149", "W 1.808 2.566 0.079", "W -1.817 -2.571 0.080", "W 0.465 2.629 2.534", "W -0.471 -2.637 2.536", "W 2.282 -2.591 2.496", "W -2.287 2.585 2.499", "W -0.003 -0.003 -4.395", "W 3.659 1.288 -2.156", "W -0.005 3.880 -2.158", "W -0.001 -3.886 -2.157", "W -3.665 -1.296 -2.157", "W 3.657 -2.590 0.058", "W 4.108 0.007 2.505", "W 3.198 2.586 2.512", "W -3.202 -2.593 2.514", "W -0.457 1.282 4.726", "W 0.452 -1.290 4.726"], "at_the_reference": ["Si 0.000 0.000 0.000", "W 0.917 1.294 -2.239", "W -0.920 -1.304 -2.238", "W -0.920 2.590 0.004", "W 0.917 1.292 2.247", "W 2.753 -0.007 0.002", "W -0.920 -1.302 2.248", "W 0.917 -2.598 0.003", "W -2.756 -0.003 0.003", "W -1.813 1.277 -2.211", "W 1.812 -1.286 -2.211", "W -1.814 1.278 2.223", "W 1.812 -1.287 2.223", "W 1.817 2.566 0.004", "W -1.819 -2.576 0.003", "W -0.001 -0.005 -4.473", "W -0.004 3.878 -2.229", "W 3.661 1.286 -2.230", "W -0.004 3.877 2.241", "W -3.663 -1.295 -2.229", "W -3.660 2.583 0.003", "W 0.002 -3.886 -2.230", "W -0.001 -0.004 4.481", "W 3.661 1.286 2.240", "W -3.663 -1.295 2.240", "W 0.002 -3.886 2.240"]}, "run_times": ["r²SCAN relaxation of the perfect crystal, in the DFT code (1 atoms): 11 s on 8 vCPUs (AMD EPYC).", "r²SCAN single points of the perfect crystal, in the DFT code (10 atoms): 65 s on 8 vCPUs (AMD EPYC).", "r²SCAN relaxations and single points along a slip, in the DFT code (10 atoms): 634 s on 16 vCPUs (AMD EPYC).", "a search of a guest's sites and forms on the learned potential PET-MAD (120 atoms): 43 s on 16 vCPUs (AMD EPYC).", "r²SCAN runs of the wide cell without a guest, in the DFT code, 2 runs (120 atoms): 806 to 864 s each on 16 vCPUs (AMD EPYC, Intel Xeon).", "r²SCAN relaxation and single point of a guest at one site, in the DFT code, 5 runs (120 atoms): 1,060 to 3,010 s each on 16 vCPUs (AMD EPYC, Intel Xeon).", "PBEsol search for the perfect crystal's volume, in the DFT code (1 atoms): 5 s on 8 vCPUs (AMD EPYC).", "PBEsol single points on r²SCAN's structures, in the DFT code, 3 runs (120 atoms): 914 to 1,592 s each on 16 vCPUs (AMD EPYC 9755, Intel Xeon Platinum 8375C).", "RPBE search for the perfect crystal's volume, in the DFT code (1 atoms): 5 s on 8 vCPUs (AMD EPYC).", "RPBE single points on r²SCAN's structures, in the DFT code, 3 runs (120 atoms): 761 to 1,016 s each on 16 vCPUs (Intel Xeon 6975P-C)."]}